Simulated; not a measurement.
{"title": "Ga (adatom) + Al (top layer) → Ga (top layer) + Al (adatom), on AlAs(110)", "sort": "incorporation of an adatom", "process": "epitaxy on AlAs from the vapour, or its doping, pretreatment or contamination", "equation": "Ga (adatom) + Al (top layer) → Ga (top layer) + Al (adatom)", "surface": "AlAs(110): unreconstructed, and the face of cleavage rather than the usual one of growth. It is clean.", "series": [{"series": "incorporation of an adatom, as the crystal changes (dopant: Ga; its sublattice: cation sites; face: (110); cover: none)", "what_changes": "the crystal", "here": "AlAs"}, {"series": "incorporation of an adatom, as the dopant changes (its sublattice: cation sites; crystal: AlAs; face: (110); cover: none)", "what_changes": "the dopant", "here": "Ga"}], "method": {"slab": "The slab has 5 atomic layers, and was built at the bulk's r²SCAN+rVV10 lattice constants. Its lowest layer is held, as is the underside's ending of H. The top's reconstruction and cover were chosen, and weren't tested against others. For this record DFT relaxed all but the 24 held atoms of the slab's 73 (Al₃₀GaAs₃₀H₁₂), in a periodic cell of 12.02 by 11.33 Å at 90° (1.36 nm²) that is 22.5 Å high.", "dft": "Plane-wave PAW DFT in our DFT code, with a cutoff of 510 eV (around which the plane waves fade out), a 2×2 mesh of k-points shifted from Γ by 0.5 and 0.5 of a step, Gaussian smearing of 0.02 eV and a dipole correction. Structures were converged on r²SCAN+rVV10's own forces, to 0.03 eV/Å unless a doubt says otherwise, by our optimiser, in which a learned potential only chooses the next point. Each energy is then a single point with a search for lower electronic states, magnetic ones included. The values in HSE06-D3(BJ), rev-vdW-DF2 and RPBE are such single points on r²SCAN+rVV10's structures, and not those methods' own minima or saddles. RPBE has no dispersion term, so can put a state that dispersion binds, as it does a large adsorbed molecule, far too high.", "search": "Where a state's sites or forms were searched, that was done with the potential PET-MAD (PET-MAD-S 1.6, learned from r²SCAN without spin), with D3(BJ) added. DFT relaxed the lowest few, and its lowest is given, passing over any that were seen to have split or swapped atoms. A lower form may exist."}, "known_errors": ["This sort of energy hasn't been checked against measurements.", "On our structures, mostly of non-metals, VASP's single points repeated 133 of r²SCAN+rVV10's barriers to 0.008 eV on average (1% of their mean size), and 159 reaction energies to 0.012 eV (1%). A finer k-mesh moved such values by under 0.01 eV on average (under 1%), and by 0.17 eV at most.", "Energies are electronic ones, extrapolated to no smearing, with no zero-point, thermal or entropy terms and no spin–orbit coupling. They hold for this slab and coverage, and the slab's size wasn't varied for this case."], "doubts": ["Some of these results are doubtful; see the notes after them."], "values": [{"quantity": "incorporation energy", "definition": "The change in energy as an adatom of Ga and one Al atom of the top layer swap roles, which is negative where that is favoured. Each adatom is in the lowest place that was found near the site, other than those in which it enters the lattice, which can be lower. No path between the two was calculated.", "eV": {"r²SCAN+rVV10": 0.67, "HSE06-D3(BJ)": 0.66, "rev-vdW-DF2": 0.72, "RPBE": 0.68}, "agreement": "The slab's 3 methods with dispersion agree on the sign, and span 0.06 eV, or 9% of r²SCAN+rVV10's value. RPBE, without dispersion, has the same sign as r²SCAN+rVV10."}], "notes": ["HSE06-D3(BJ)'s values are less sure, since the program warned of the state “Ga as an adatom” (dispersion reference change)."], "states": {"about": "All of these are r²SCAN+rVV10's, unless a key names another method. An atom's number is its place in the cell, and a bonded neighbour is any atom within about 1.3 times the sum of the covalent radii, which at a saddle can be a mere contact. Atoms' moments are Hirshfeld's. A slab's gap and edges are those of the whole thin slab at its k-points, surface states and underside included, so they aren't the material's own. Those points omit Γ, so they can overstate even the slab's gap, and serve only to compare states. The dipole is the whole cell's, and is positive where its positive end is on top.", "each": [{"state": "Ga as an adatom", "formula": "Al₃₀GaAs₃₀H₁₂", "forms_relaxed_by_dft": 2, "bonded_neighbours_Å": {"Ga73": "Al8 2.86, Al9 2.86, As11 2.90", "Al8": "As4 2.43, As5 2.44, As20 2.46, Ga73 2.86"}, "bader_charges_e": {"Ga73": 0.14, "Al8": 1.82}, "moments_muB": {"cell": 1.0, "Ga73": 0.32, "Al8": 0.18, "Al9": 0.18}, "gap_eV": {"r²SCAN+rVV10": 0.94, "HSE06-D3(BJ)": 1.14}, "band_edges_from_the_vacuum_eV": {"r²SCAN+rVV10": {"highest_filled": -4.99, "lowest_empty": -4.04}, "HSE06-D3(BJ)": {"highest_filled": -5.04, "lowest_empty": -3.9}}, "dipole_e_Å": 0.17, "positions_Å": "As4 2.01 4.04 15.55; As5 6.01 3.93 15.47; Al8 4.03 5.30 15.06; Al9 7.98 5.31 15.06; As11 6.01 9.69 15.41; As20 4.01 7.01 13.29; Ga73 6.01 6.94 16.32"}, {"state": "Ga in the top layer, and the Al atom that it displaced as an adatom nearby", "formula": "Al₃₀GaAs₃₀H₁₂", "forms_relaxed_by_dft": 3, "bonded_neighbours_Å": {"Al73": "Ga8 2.54, As11 2.59, As10 2.66, As20 2.91", "Ga8": "As4 2.46, As5 2.46, As20 2.55, Al73 2.54"}, "bader_charges_e": {"Al73": 1.18, "Ga8": 0.37}, "moments_muB": {"cell": 1.0, "Al3": 0.23}, "gap_eV": {"r²SCAN+rVV10": 0.57, "HSE06-D3(BJ)": 0.65}, "band_edges_from_the_vacuum_eV": {"r²SCAN+rVV10": {"highest_filled": -4.42, "lowest_empty": -3.85}, "HSE06-D3(BJ)": {"highest_filled": -4.38, "lowest_empty": -3.73}}, "dipole_e_Å": 0.18, "positions_Å": "As4 2.01 4.05 15.55; As5 5.98 4.05 15.57; Ga8 4.00 5.47 15.24; As10 2.08 9.66 15.39; As11 5.87 9.64 15.51; As20 4.05 7.01 13.20; Al73 3.99 7.91 15.96"}]}, "notes_on_the_results": {"doubts": ["As DFT relaxed the state “Ga as an adatom”, Al23–Ga73 parted."]}, "run_times": ["relaxations with the learned potential PET-MAD and D3(BJ), 2 runs (73 atoms): 61 to 90 s each on 8 vCPUs (AMD EPYC, Intel Xeon).", "r²SCAN+rVV10 relaxation in our DFT code, with the learned potential PET-MAD choosing the steps, 5 runs (73 atoms): 300 to 858 s each on 16 vCPUs (AMD EPYC, Intel Xeon, Intel Xeon 6975P-C).", "r²SCAN+rVV10 single point in our DFT code, with a search for lower electronic states, 5 runs (73 atoms): 117 to 585 s each on 16 vCPUs (AMD EPYC, Intel Xeon).", "rev-vdW-DF2 single point in our DFT code, with a search for lower electronic states, 2 runs (73 atoms): 107 to 321 s each on 16 vCPUs (AMD EPYC 9755, Intel Xeon).", "RPBE single point in our DFT code, with a search for lower electronic states, 2 runs (73 atoms): 95 to 253 s each on 16 vCPUs (AMD EPYC 9755, Intel Xeon).", "HSE06-D3(BJ) single point in our DFT code, with a search for lower electronic states, 2 runs (73 atoms): 376 to 875 s each on 16 vCPUs (AMD EPYC, AMD EPYC 9755)."]}